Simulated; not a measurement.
{"formula": "Sr2CaBi2", "space_group": "P-3m1", "property": "band gap", "method": {"name": "HSE06, without phonons or spin–orbit coupling, but for the values that name the coupling", "program": "dft", "known_error": "In our tests on 56 compounds of Tl, Pb or Bi, HSE06 without spin–orbit coupling missed the measured gap by 0.5 eV on average, and was usually too wide."}, "notes": ["The change that spin–orbit coupling makes to the gap is from HSE06 made self-consistent with it.", "The gap with the coupling is the one to compare with measurement.", "In our tests on 16 gaps under 4 eV, HSE06 with the coupling was 0.2 eV narrower than measured on average, and it can be 1 eV narrower in an ionic crystal.", "The remaining notes are on the crystal's structure and ground state.", "The ground state's two gaps alone don't show whether spin–orbit coupling has inverted the bands."], "caution": "Some of these results are doubtful; see the notes after them.", "structure": {"cell": {"a": 5.554, "c": 7.14}, "sites": [["Sr", "2d", "1/3", "2/3", 0.3107], ["Ca", "1a", 0, 0, 0], ["Bi", "2d", "1/3", "2/3", 0.7955]], "relaxed_in": "r²SCAN+rVV10", "starting_structure": "a guess, made by putting other elements into another crystal's structure, and relaxing or resizing it with learned potentials"}, "values": {"band_gap_eV": 0.52, "gap_type": "direct", "valence_top_at": "Γ", "conduction_bottom_at": "Γ", "least_direct_gap_eV": 0.52, "band_gap_with_spin_orbit_eV": 0.31, "least_direct_gap_with_spin_orbit_eV": 0.31}, "ground_state": {"method": "r²SCAN+rVV10", "program": "dft", "energy_above_hull_meV_per_atom": 64, "band_gap_eV": 0.53, "band_gap_with_spin_orbit_eV": 0.36, "magnetic_order": "none"}, "notes_on_the_results": {"notes": ["In so narrow a gap the coupling may have inverted the bands, which this calculation doesn't check."]}, "run_times": {"this_property": ["HSE06 single point with band energies (5 atoms, 100 k-points, bands at 2 k-points): 13 s on 16 vCPUs (AMD EPYC).", "HSE06+SOC single point (5 atoms, 100 k-points): 83 s on 16 vCPUs (AMD EPYC).", "Together these used 26 vCPU-minutes."]}}